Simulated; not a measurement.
{"material": "P6₃/mmc Ti₃Al(0001) on P6₃mc GaN(11-20)", "family": "metals on semiconductors and insulators", "design": {"substrate": "GaN", "film": "Ti3Al", "fit": 1}, "method": "One abrupt interface between two stoichiometric slabs in vacuum, at 0 K, with the film strained to the substrate. Indices are on the axes of each space group's standard setting. Each crystal was relaxed beforehand in r²SCAN+rVV10 in VASP. The learned potential PET-MAD ranked its faces and endings, and with D3 chose the arrangement, and but for magnetic metals and some other magnets set the film's thinning and inner displacements and each slab's far face, which DFT holds as they are. r²SCAN+rVV10 in our DFT code (PAW, 480 eV, dipole correction) relaxed up to 6 Å on each side of the interface, and the same atoms of each slab alone, for up to three pairs of endings. The values are those of the pair with the highest work of separation less the cost of its two cuts, which is the potential's less what the bare slabs gain in DFT. Band edges are those of the unstrained bulk crystals in HSE06, plus any spin–orbit shift from r²SCAN in VASP, lined up by the atoms' potentials in each slab's middle, and followed to the interface along any field there.", "check_against_measurements": {"summary": "The barriers were compared with published measurements on 249 pairs, whatever face was measured and with a pair's two barriers related by its measured gap, and were 0.45 eV off for electrons and 0.53 for holes (root mean square), with the largest misses on wide gaps. Their differences between two substrates under one metal beat predicting none, though for electrons only narrowly without the gaps of over 5 eV, but those between two metals on one substrate didn't: they were 0.44 eV off against 0.38, though 70% of those measured at 0.2 eV or more had the right sign. The works were compared with those of 62 pairs, mostly from liquid drops on ceramics or glass and then raised by 28% (the median by which the solid metals' calculated surface energies exceed their liquids' measured surface tensions), and were 0.76 J/m² too high on average, most of all on nitrides, SiC and diamond, and their differences were worse than predicting none (1.04 against 0.54 J/m²). The dipole is unchecked. Where two metals' barriers were calculated to differ by 0.65 eV or more, the measured difference was typically a third of that, so a ranking of metals is the calculation's, and may not hold in real contacts. The 25 electron barriers that were calculated at 0.6 eV or less, with 1.5 eV or more for holes, were 0.5 eV too low on average. About a fifth of the library was added after this comparison: most of its magnets, ordered alloys and semimetals, every crystal of over 24 atoms, and those with Pr, Nd or a noble gas. Eleven electron barriers with those metals, seven of them Cr's, were then 0.77 eV off, or 0.43 without Cr on BN, which was 2.2 eV too low. Three more were stopped unfinished.", "properties": {"electron barrier": {"bar": "missed, with an error in a change of substrate of 0.63 eV, against a bar of 0.40 and 1.31 for predicting no change", "least_change_taken_as_resolved": "0.65 eV"}, "hole barrier": {"bar": "missed, with an error in a change of substrate of 0.80 eV, against a bar of 0.40 and 1.71 for predicting no change", "least_change_taken_as_resolved": "0.8 eV"}}, "failed": {"a barrier's change between two metals on one substrate": "an error of 0.44 eV, against a bar of 0.40 and 0.38 for predicting no change", "work of separation": "an error in a change of 1.04 J/m², against a bar of 0.45 and 0.54 for predicting no change"}}, "known_limit": "Against measurements of liquid metals on crystals with a gap, this method's works of separation did worse than predicting no change. They are those of ideal, clean faces, and can be many times the measured ones, above all on diamond, SiC and nitrides.", "warnings": ["Nothing tests how far the two crystals would react in time, or whether this interface could be grown. Other faces, endings or oxygen contents can give very different values."], "substrate": {"formula": "GaN", "space_group": "P6_3mc", "lattice_lengths_A": [3.182, 3.182, 5.183], "face": "(11-20)", "cells_in_the_ending": 1, "outer_planes_before_relaxing": "Ga₂N₂, Ga₂N₂ at 1.6 Å", "on_the_relaxed_bare_face": "each element's outermost atom lies at a depth of 0.0 Å for N and 0.2 Å for Ga", "hse06_gap_eV": 3.2, "r2scan_rvv10_gap_without_spin_orbit_coupling_eV": 2.32, "spin_orbit_coupling_included": true, "bare_ionisation_energy_eV": 6.62, "bare_electron_affinity_eV": 3.43}, "film": {"formula": "Ti3Al", "space_group": "P6_3/mmc", "lattice_lengths_A": [5.74, 5.74, 4.624], "face": "(0001)", "cells_in_the_ending": 1, "outer_planes_before_relaxing": "Ti₃Al, Ti₃Al at 2.3 Å", "on_the_relaxed_bare_face": "each element's outermost atom lies at a depth of 0.0 Å for Al and 0.1 Å for Ti", "note": "The lattice lengths are the unstrained crystal's, and the bare levels the strained film's.", "bare_work_function_eV": 4.38}, "fit": "2 cells of Ti₃Al(0001) on 2 of GaN(11-20), with [11-20] along [1-100], in 57.1 Å² and 136 atoms; the film is strained by +4.2% and −4.0% in the plane and −0.2% along its normal", "values": {"electron_barrier_eV": 0.76, "hole_barrier_eV": 2.44, "work_of_separation_J_per_m2": 3.24, "shortest_distance_across_A": 2.15, "interface_dipole_eV": 0.2}, "standard_errors": {}, "definitions": {"electron_barrier_eV": "The substrate's conduction edge less the Fermi level.", "hole_barrier_eV": "The Fermi level less the substrate's valence edge.", "work_of_separation_J_per_m2": "The energy to part the interface into two relaxed slabs, with the film still strained.", "shortest_distance_across_A": "The shortest distance between an atom of the substrate and one of the film.", "interface_dipole_eV": "How far joining raises the film's levels against the substrate's, from where a common vacuum level puts them."}, "search": ["the learned potential PET-MAD, with D3's dispersion, relaxed 32 placings, and has a work of separation of 3.24 J/m² for this one", "GaN ends, before relaxing and in one cell of its face, in Ga₂N₂, Ga₂N₂ at 1.6 Å", "Ti₃Al ends, before relaxing and in one cell of its face, in Ti₃Al, Ti₃Al at 2.3 Å"], "other_endings": [], "bonding": "shortest distance across 2.15 Å (Al–N, the film's atom first); contacts within 1.17 times their covalent radii and 0.7 Å of both atoms' shortest: Al–N 1.8 per nm² at 2.15 Å, Ti–N 15.8 per nm² at 2.16–2.64 Å, Ti–Ga 15.8 per nm² at 2.48–2.98 Å, Al–Ga 3.5 per nm² at 2.51–2.57 Å", "structure": {"cell_A": [[0.0, 5.512, 0.0], [-10.366, 0.0, 0.0], [0.0, 0.0, 43.2]], "symbols": "Ga Ga N N Ga Ga N N Ga Ga N N Ga Ga N N Ga Ga N N Ga Ga N N Ga Ga N N Ga Ga N N Ga Ga N N Ga Ga N N Ga Ga N N Ga Ga N N Ga Ga N N Ga Ga N N Ga Ga N N Ga Ga N N Ga Ga N N Ga Ga N N Ga Ga N N Ga Ga N N Ga Ga N N Ga Ga N N Ga Ga N N Ga Ga N N Ti Ti Ti Al Ti Ti Ti Al Ti Ti Ti Al Ti Ti Ti Al Ti Ti Ti Al Ti Ti Ti Al Ti Ti Ti Al Ti Ti Ti Al Ti Ti Ti Al Ti Ti Ti Al", "substrate_atoms": 96, "positions_from_the_learned_potential_A": [[-0.13, 0.73, 7.52], [-2.72, 4.78, 7.51], [-1.93, 0.93, 7.29], [-4.52, 4.57, 7.29], [-0.0, 3.65, 8.84], [-2.59, 1.86, 8.84], [-1.95, 3.68, 8.87], [-4.54, 1.84, 8.87], [-0.01, 0.91, 10.49], [-2.6, 4.6, 10.49], [-1.96, 0.93, 10.46], [-4.55, 4.58, 10.46], [-0.0, 3.67, 12.06], [-2.59, 1.84, 12.06], [-1.95, 3.67, 12.06], [-4.54, 1.84, 12.06], [-0.0, 0.92, 13.65], [-2.59, 4.59, 13.65], [-1.95, 0.92, 13.65], [-4.54, 4.59, 13.65], [-0.0, 3.67, 15.24], [-2.59, 1.84, 15.24], [-1.95, 3.67, 15.24], [-4.54, 1.84, 15.24], [-0.0, 0.92, 16.83], [-2.59, 4.59, 16.83], [-1.95, 0.92, 16.83], [-4.54, 4.59, 16.83], [-0.0, 3.67, 18.42], [-2.59, 1.84, 18.42], [-1.95, 3.67, 18.42], [-4.54, 1.84, 18.42], [-10.36, 0.92, 20.0], [-2.59, 4.6, 20.0], [-1.95, 0.92, 20.01], [-4.54, 4.6, 20.01], [-0.01, 3.68, 21.55], [-2.6, 1.85, 21.56], [-1.96, 3.68, 21.62], [-4.54, 1.86, 21.63], [-10.36, 0.95, 23.21], [-2.61, 4.59, 23.2], [-1.95, 0.91, 23.14], [-4.55, 4.63, 23.15], [-0.01, 3.77, 24.68], [-2.53, 1.76, 24.72], [-2.03, 3.68, 24.86], [-4.57, 1.86, 24.98], [-5.31, 0.73, 7.52], [-7.9, 4.78, 7.51], [-7.12, 0.93, 7.29], [-9.71, 4.57, 7.29], [-5.18, 3.65, 8.84], [-7.77, 1.86, 8.84], [-7.13, 3.68, 8.87], [-9.72, 1.84, 8.87], [-5.19, 0.91, 10.49], [-7.78, 4.6, 10.49], [-7.14, 0.93, 10.46], [-9.73, 4.58, 10.46], [-5.18, 3.67, 12.06], [-7.77, 1.84, 12.06], [-7.14, 3.67, 12.06], [-9.73, 1.84, 12.06], [-5.18, 0.92, 13.65], [-7.77, 4.59, 13.65], [-7.14, 0.92, 13.65], [-9.73, 4.59, 13.65], [-5.18, 3.67, 15.24], [-7.77, 1.84, 15.24], [-7.14, 3.67, 15.24], [-9.73, 1.84, 15.24], [-5.18, 0.92, 16.83], [-7.77, 4.59, 16.83], [-7.14, 0.92, 16.83], [-9.73, 4.59, 16.83], [-5.18, 3.67, 18.42], [-7.77, 1.84, 18.42], [-7.14, 3.67, 18.42], [-9.73, 1.84, 18.42], [-5.18, 0.92, 20.01], [-7.77, 4.59, 20.01], [-7.13, 0.9, 20.0], [-9.72, 4.6, 20.0], [-5.2, 3.68, 21.57], [-7.78, 1.82, 21.55], [-7.14, 3.65, 21.62], [-9.73, 1.85, 21.61], [-5.17, 0.97, 23.23], [-7.77, 4.53, 23.23], [-7.1, 0.85, 23.1], [-9.72, 4.62, 23.11], [-5.17, 3.82, 24.74], [-7.76, 1.69, 24.64], [-7.19, 3.59, 24.94], [-9.71, 1.86, 24.87], [-3.76, 3.36, 35.81], [-1.34, 4.69, 35.8], [-3.76, 0.5, 35.82], [-1.18, 1.93, 35.91], [-0.25, 3.31, 33.6], [-2.77, 1.93, 33.59], [-0.25, 0.55, 33.6], [-2.89, 4.69, 33.54], [-3.81, 3.32, 31.26], [-1.31, 4.69, 31.26], [-3.82, 0.56, 31.26], [-1.19, 1.93, 31.26], [-0.26, 3.3, 28.92], [-2.78, 1.93, 29.03], [-0.22, 0.54, 28.97], [-2.9, 4.71, 28.95], [-3.71, 3.26, 26.75], [-1.45, 4.69, 26.62], [-3.99, 0.51, 26.64], [-1.2, 1.85, 26.89], [-8.94, 0.61, 35.81], [-6.52, 1.93, 35.8], [-8.94, 3.25, 35.82], [-6.37, 4.69, 35.91], [-5.43, 0.56, 33.6], [-7.95, 4.69, 33.59], [-5.43, 3.31, 33.6], [-8.07, 1.93, 33.54], [-8.99, 0.57, 31.26], [-6.49, 1.93, 31.26], [-9.0, 3.31, 31.26], [-6.37, 4.69, 31.26], [-5.41, 0.57, 28.96], [-7.95, 4.68, 28.94], [-5.46, 3.35, 28.93], [-8.07, 1.91, 28.92], [-9.16, 0.57, 26.56], [-6.34, 1.98, 26.71], [-8.88, 3.27, 26.66], [-6.53, 4.79, 26.67]], "relaxed_positions_A": [[-0.13, 0.73, 7.52], [-2.72, 4.78, 7.51], [-1.93, 0.93, 7.29], [-4.52, 4.57, 7.29], [-0.0, 3.65, 8.84], [-2.59, 1.86, 8.84], [-1.95, 3.68, 8.87], [-4.54, 1.84, 8.87], [-0.01, 0.91, 10.49], [-2.6, 4.6, 10.49], [-1.96, 0.93, 10.46], [-4.55, 4.58, 10.46], [-0.0, 3.67, 12.06], [-2.59, 1.84, 12.06], [-1.95, 3.67, 12.06], [-4.54, 1.84, 12.06], [-0.0, 0.92, 13.65], [-2.59, 4.59, 13.65], [-1.95, 0.92, 13.65], [-4.54, 4.59, 13.65], [-0.0, 3.67, 15.24], [-2.59, 1.84, 15.24], [-1.95, 3.67, 15.24], [-4.54, 1.84, 15.24], [-0.0, 0.92, 16.83], [-2.59, 4.59, 16.83], [-1.95, 0.92, 16.83], [-4.54, 4.59, 16.83], [-0.0, 3.67, 18.42], [-2.59, 1.84, 18.42], [-1.95, 3.67, 18.42], [-4.54, 1.84, 18.42], [-10.36, 0.92, 20.02], [-2.59, 4.6, 20.01], [-1.95, 0.92, 20.0], [-4.54, 4.6, 20.0], [0.01, 3.68, 21.57], [-2.58, 1.85, 21.58], [-1.94, 3.68, 21.6], [-4.53, 1.86, 21.63], [-10.34, 0.95, 23.23], [-2.59, 4.59, 23.2], [-1.93, 0.91, 23.14], [-4.54, 4.64, 23.12], [0.0, 3.78, 24.7], [-2.49, 1.74, 24.77], [-2.01, 3.68, 24.81], [-4.55, 1.84, 24.99], [-5.31, 0.73, 7.52], [-7.9, 4.78, 7.51], [-7.12, 0.93, 7.29], [-9.71, 4.57, 7.29], [-5.18, 3.65, 8.84], [-7.77, 1.86, 8.84], [-7.13, 3.68, 8.87], [-9.72, 1.84, 8.87], [-5.19, 0.91, 10.49], [-7.78, 4.6, 10.49], [-7.14, 0.93, 10.46], [-9.73, 4.58, 10.46], [-5.18, 3.67, 12.06], [-7.77, 1.84, 12.06], [-7.14, 3.67, 12.06], [-9.73, 1.84, 12.06], [-5.18, 0.92, 13.65], [-7.77, 4.59, 13.65], [-7.14, 0.92, 13.65], [-9.73, 4.59, 13.65], [-5.18, 3.67, 15.24], [-7.77, 1.84, 15.24], [-7.14, 3.67, 15.24], [-9.73, 1.84, 15.24], [-5.18, 0.92, 16.83], [-7.77, 4.59, 16.83], [-7.14, 0.92, 16.83], [-9.73, 4.59, 16.83], [-5.18, 3.67, 18.42], [-7.77, 1.84, 18.42], [-7.14, 3.67, 18.42], [-9.73, 1.84, 18.42], [-5.18, 0.92, 20.03], [-7.77, 4.59, 20.02], [-7.13, 0.91, 19.99], [-9.72, 4.6, 19.99], [-5.19, 3.68, 21.58], [-7.77, 1.81, 21.57], [-7.13, 3.65, 21.62], [-9.72, 1.85, 21.61], [-5.15, 0.97, 23.26], [-7.76, 4.53, 23.25], [-7.09, 0.85, 23.1], [-9.7, 4.62, 23.11], [-5.12, 3.83, 24.76], [-7.74, 1.68, 24.68], [-7.15, 3.6, 24.94], [-9.68, 1.86, 24.85], [-3.82, 3.37, 35.84], [-1.4, 4.69, 35.83], [-3.82, 0.5, 35.85], [-1.25, 1.94, 35.94], [-0.31, 3.32, 33.63], [-2.83, 1.94, 33.62], [-0.31, 0.56, 33.63], [-2.95, 4.7, 33.57], [-3.87, 3.33, 31.29], [-1.37, 4.69, 31.29], [-3.88, 0.56, 31.29], [-1.25, 1.94, 31.29], [-0.3, 3.32, 28.93], [-2.86, 1.95, 29.05], [-0.27, 0.53, 29.0], [-2.95, 4.73, 28.99], [-3.74, 3.32, 26.78], [-1.47, 4.69, 26.65], [-3.99, 0.54, 26.66], [-1.25, 1.83, 26.96], [-9.0, 0.61, 35.84], [-6.58, 1.94, 35.83], [-9.0, 3.26, 35.85], [-6.43, 4.69, 35.94], [-5.5, 0.56, 33.63], [-8.01, 4.69, 33.62], [-5.49, 3.32, 33.63], [-8.14, 1.94, 33.57], [-9.05, 0.57, 31.29], [-6.56, 1.94, 31.29], [-9.06, 3.32, 31.29], [-6.44, 4.69, 31.29], [-5.49, 0.58, 28.96], [-8.01, 4.7, 28.93], [-5.51, 3.35, 28.93], [-8.13, 1.92, 28.95], [-9.15, 0.59, 26.62], [-6.39, 2.0, 26.74], [-8.93, 3.28, 26.68], [-6.57, 4.79, 26.65]], "largest_force_eV_per_A": 0.063}, "run_times": ["structure search with the learned potential PET-MAD and D3 (136 atoms): 316 s on 16 vCPUs (AMD EPYC).", "r²SCAN+rVV10 potentials and edges of a bulk crystal in our DFT code (4 atoms): 6 s on 16 vCPUs (Intel Xeon).", "HSE06 band edges of a bulk crystal in our DFT code (4 atoms): 9 s on 16 vCPUs (Intel Xeon).", "r²SCAN+rVV10 relaxation of a slab in our DFT code, 3 runs (40 to 136 atoms): 69 to 445 s each on 16 vCPUs (AMD EPYC).", "r²SCAN+rVV10 single point of a slab in our DFT code, 3 runs (40 to 136 atoms): 34 to 256 s each on 16 vCPUs (AMD EPYC)."]}